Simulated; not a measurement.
{"material": "P6₃/mmc WS₂(0001) on P3₁21 GeO₂(10-10)", "family": "junctions of semiconductors and insulators", "design": {"substrate": "GeO2 P3_121", "film": "WS2", "fit": 1}, "method": "One abrupt interface between two stoichiometric slabs in vacuum, at 0 K, with the film strained to the substrate. Indices are on the axes of each space group's standard setting. Each crystal was relaxed beforehand in r²SCAN+rVV10 in VASP. The learned potential PET-MAD ranked its faces and endings, and with D3 chose the arrangement, and but for magnetic metals and some other magnets set the film's thinning and inner displacements and each slab's far face, which DFT holds as they are. r²SCAN+rVV10 in our DFT code (PAW, 480 eV, dipole correction) relaxed up to 6 Å on each side of the interface, and the same atoms of each slab alone, for up to three pairs of endings. The values are those of the pair whose joined cell has the lowest energy in that DFT, once their unlike far faces are allowed for. The joined cells have the same atoms, and what one far face costs more than another is taken from single points of the same method, on slabs as wide as one repeat of the ending, which have those far faces, as the potential relaxed them, under the same top. Band edges are those of the unstrained bulk crystals in HSE06, plus any spin–orbit shift, lined up by the atoms' potentials in each slab's middle, and followed to the interface along any field there. The spin–orbit shifts of GeO₂ and WS₂ are from r²SCAN in VASP.", "check_against_measurements": {"summary": "The valence offsets were compared with published measurements on 103 pairs, whatever face was measured, and the conduction offsets on 40, many of them derived from measured gaps. They were 0.91 and 0.93 eV off (root mean square). Half of the valence offsets were within 0.38 eV, but 19 missed by over 1 eV, and the worst by 3.9 eV. Sorted afterwards, those with a face that is said to be made neutral by a partly filled plane, or with a warning of a field, did no better than predicting no change, and those with a gap of over 6 eV were about 1.2 eV off. The work and the dipole are unchecked. About a fifth of the library was added after this comparison: most of its magnets, ordered alloys and semimetals, every crystal of over 24 atoms, and those with Pr, Nd or a noble gas.", "properties": {"valence offset": {"bar": "missed, with a mean error in a change of 0.92 eV, against a bar of 0.35 and 1.76 for predicting no change", "least_change_taken_as_resolved": "0.95 eV"}, "conduction offset": {"bar": "missed, with a mean error in a change of 0.70 eV, against a bar of 0.35 and 1.42 for predicting no change", "least_change_taken_as_resolved": "0.95 eV"}}}, "warnings": ["Nothing tests how far the two crystals would react in time, or whether this interface could be grown. Other faces, endings or oxygen contents can give very different values."], "caution": "Some of these results are doubtful; see the notes after them.", "substrate": {"formula": "GeO2", "space_group": "P3_121", "lattice_lengths_A": [4.927, 4.927, 5.651], "face": "(10-10)", "cells_in_the_ending": 1, "outer_planes_before_relaxing": "O, Ge at 0.4 Å, O at 0.7 Å, O at 1.7 Å", "on_the_relaxed_bare_face": "each element's outermost atom lies at a depth of 0.0 Å for O and 0.9 Å for Ge", "hse06_gap_eV": 5.43, "r2scan_rvv10_gap_without_spin_orbit_coupling_eV": 4.14, "spin_orbit_coupling_included": true, "bare_ionisation_energy_eV": 9.73, "bare_electron_affinity_eV": 4.29}, "film": {"formula": "WS2", "space_group": "P6_3/mmc", "lattice_lengths_A": [3.167, 3.167, 12.419], "face": "(0001)", "cells_in_the_ending": 1, "outer_planes_before_relaxing": "S, W at 1.6 Å", "on_the_relaxed_bare_face": "each element's outermost atom lies at a depth of 0.0 Å for S and 1.5 Å for W", "note": "The lattice lengths are the unstrained crystal's, and the bare levels the strained film's.", "hse06_gap_eV": 1.5, "r2scan_rvv10_gap_without_spin_orbit_coupling_eV": 1.11, "spin_orbit_coupling_included": true, "bare_ionisation_energy_eV": 5.63, "bare_electron_affinity_eV": 4.13}, "fit": "6 cells of WS₂(0001) on 2 of GeO₂(10-10), with [1-100] along [0001], in 55.7 Å² and 162 atoms; the film is strained by +3.7% and +3.0% in the plane and −1.1% along its normal", "values": {"valence_offset_eV": 4.03, "conduction_offset_eV": 0.09, "work_of_separation_J_per_m2": 0.26, "shortest_distance_across_A": 3.13, "interface_dipole_eV": -0.07, "alignment": "between types I and II, as the two conduction edges are nearly level"}, "standard_errors": {}, "definitions": {"valence_offset_eV": "The film's valence edge less the substrate's.", "conduction_offset_eV": "The film's conduction edge less the substrate's.", "work_of_separation_J_per_m2": "The energy to part the interface into two relaxed slabs, with the film still strained.", "shortest_distance_across_A": "The shortest distance between an atom of the substrate and one of the film.", "interface_dipole_eV": "How far joining raises the film's levels against the substrate's, from where a common vacuum level puts them."}, "search": ["the learned potential PET-MAD, with D3's dispersion, relaxed 32 placings of 2 pairs of endings, and has a work of separation of 0.28 J/m² for this one", "GeO₂ ends, before relaxing and in one cell of its face, in O, Ge at 0.4 Å, O at 0.7 Å, O at 1.7 Å", "WS₂ ends, before relaxing and in one cell of its face, in S, W at 1.6 Å"], "other_endings": null, "bonding": "shortest distance across 3.13 Å (S–O, the film's atom first); contacts within 1.17 times their covalent radii and 0.7 Å of both atoms' shortest: none", "structure": {"cell_A": [[0.0, 5.651, 0.0], [-9.855, 0.0, 0.0], [0.0, 0.0, 57.6]], "symbols": "O O Ge Ge O O O Ge O O O Ge Ge O O O Ge O O O Ge Ge O O O Ge O O O Ge Ge O O O Ge O O O Ge Ge O O O Ge O O O Ge Ge O O O Ge O O O Ge Ge O O O Ge O O O Ge Ge O O O Ge O O O Ge Ge O O O Ge O O O Ge Ge O O O Ge O S W S S W S S W S S W S S W S S W S S W S S W S S W S S W S S W S S W S S W S S W S S W S S W S S W S S W S S W S S W S S W S S W S S W S S W S", "substrate_atoms": 90, "positions_from_the_learned_potential_A": [[-3.64, 1.76, 6.85], [-3.05, 4.44, 7.25], [-1.57, 4.08, 7.99], [-3.81, 0.38, 7.73], [-0.53, 5.41, 8.1], [-1.14, 2.59, 8.68], [-3.1, 0.46, 9.41], [-2.22, 1.86, 9.9], [-3.2, 3.27, 10.27], [-1.17, 1.38, 11.21], [-0.55, 4.26, 11.57], [-3.83, 3.77, 11.82], [-1.36, 0.0, 12.27], [-3.02, 5.16, 12.5], [-3.63, 2.37, 12.85], [-0.74, 0.49, 13.82], [-4.66, 1.88, 14.17], [-0.74, 3.28, 14.52], [-3.63, 1.4, 15.49], [-3.02, 4.26, 15.84], [-1.36, 3.77, 16.08], [-3.83, 0.0, 16.53], [-0.56, 5.16, 16.77], [-1.17, 2.37, 17.12], [-3.2, 0.49, 18.09], [-2.2, 1.88, 18.44], [-3.2, 3.28, 18.79], [-1.17, 1.4, 19.76], [-0.56, 4.26, 20.11], [-3.83, 3.77, 20.34], [-1.36, 0.0, 20.8], [-3.02, 5.16, 21.03], [-3.63, 2.37, 21.39], [-0.75, 0.51, 22.36], [-4.73, 1.94, 22.67], [-0.85, 3.36, 22.83], [-3.93, 1.57, 24.16], [-3.16, 4.44, 24.2], [-1.52, 3.85, 24.34], [-4.01, 4.8, 25.71], [-0.74, 5.1, 25.27], [-1.57, 2.41, 25.39], [-3.38, 0.48, 26.63], [-3.22, 1.96, 25.71], [-3.91, 3.29, 26.62], [-8.57, 1.76, 6.85], [-7.98, 4.44, 7.25], [-6.49, 4.08, 7.99], [-8.73, 0.38, 7.73], [-5.45, 5.41, 8.1], [-6.06, 2.59, 8.68], [-8.03, 0.46, 9.41], [-7.14, 1.86, 9.9], [-8.13, 3.27, 10.27], [-6.1, 1.38, 11.21], [-5.48, 4.26, 11.57], [-8.76, 3.77, 11.82], [-6.29, 0.0, 12.27], [-7.95, 5.16, 12.5], [-8.56, 2.37, 12.85], [-5.66, 0.49, 13.82], [-9.59, 1.88, 14.17], [-5.66, 3.28, 14.52], [-8.56, 1.4, 15.49], [-7.95, 4.26, 15.84], [-6.29, 3.77, 16.08], [-8.75, 0.0, 16.53], [-5.49, 5.16, 16.77], [-6.1, 2.37, 17.12], [-8.13, 0.49, 18.09], [-7.13, 1.88, 18.44], [-8.13, 3.28, 18.79], [-6.1, 1.4, 19.76], [-5.49, 4.26, 20.11], [-8.75, 3.77, 20.34], [-6.29, 0.0, 20.8], [-7.95, 5.16, 21.03], [-8.56, 2.37, 21.39], [-5.68, 0.52, 22.36], [-9.67, 1.94, 22.67], [-5.77, 3.36, 22.84], [-8.86, 1.58, 24.16], [-8.08, 4.46, 24.2], [-6.45, 3.85, 24.35], [-8.94, 4.82, 25.7], [-5.66, 5.1, 25.27], [-6.51, 2.41, 25.39], [-8.33, 0.51, 26.64], [-8.17, 1.98, 25.71], [-8.85, 3.32, 26.62], [-1.44, 0.98, 50.75], [-9.65, 0.04, 49.22], [-1.44, 0.97, 47.68], [-9.66, 0.04, 44.62], [-1.44, 0.98, 43.09], [-9.65, 0.04, 41.55], [-1.44, 0.98, 38.48], [-9.65, 0.04, 36.94], [-1.44, 0.98, 35.41], [-9.64, 1.91, 32.44], [-1.43, 2.85, 30.91], [-9.64, 1.91, 29.37], [-4.73, 0.98, 50.75], [-3.08, 0.04, 49.22], [-4.73, 0.97, 47.68], [-3.09, 0.04, 44.62], [-4.73, 0.98, 43.09], [-3.08, 0.04, 41.55], [-4.73, 0.98, 38.48], [-3.08, 0.04, 36.94], [-4.73, 0.98, 35.41], [-3.08, 1.91, 32.43], [-4.71, 2.85, 30.9], [-3.06, 1.91, 29.38], [-3.08, 3.8, 50.75], [-1.44, 2.86, 49.22], [-3.08, 3.8, 47.68], [-1.44, 2.87, 44.62], [-3.08, 3.81, 43.09], [-1.44, 2.87, 41.55], [-3.08, 3.81, 38.48], [-1.44, 2.86, 36.94], [-3.08, 3.8, 35.41], [-1.43, 4.74, 32.43], [-3.07, 0.03, 30.9], [-1.42, 4.74, 29.37], [-8.01, 0.98, 50.75], [-6.37, 0.04, 49.22], [-8.01, 0.97, 47.68], [-6.37, 0.04, 44.62], [-8.01, 0.98, 43.09], [-6.37, 0.04, 41.55], [-8.01, 0.98, 38.48], [-6.37, 0.04, 36.94], [-8.01, 0.98, 35.41], [-6.36, 1.92, 32.43], [-8.0, 2.85, 30.9], [-6.36, 1.91, 29.36], [-6.37, 3.8, 50.75], [-4.73, 2.86, 49.22], [-6.37, 3.8, 47.68], [-4.73, 2.87, 44.62], [-6.37, 3.81, 43.09], [-4.73, 2.87, 41.55], [-6.37, 3.81, 38.48], [-4.73, 2.86, 36.94], [-6.37, 3.8, 35.41], [-4.71, 4.74, 32.43], [-6.36, 0.03, 30.9], [-4.72, 4.74, 29.37], [-9.65, 3.8, 50.75], [-8.01, 2.86, 49.22], [-9.65, 3.8, 47.68], [-8.01, 2.87, 44.62], [-9.65, 3.81, 43.09], [-8.01, 2.87, 41.55], [-9.65, 3.81, 38.48], [-8.01, 2.86, 36.94], [-9.65, 3.8, 35.41], [-8.0, 4.74, 32.43], [-9.64, 0.03, 30.9], [-7.99, 4.73, 29.38]], "relaxed_positions_A": [[-3.64, 1.76, 6.85], [-3.05, 4.44, 7.25], [-1.57, 4.08, 7.99], [-3.81, 0.38, 7.73], [-0.53, 5.41, 8.1], [-1.14, 2.59, 8.68], [-3.1, 0.46, 9.41], [-2.22, 1.86, 9.9], [-3.2, 3.27, 10.27], [-1.17, 1.38, 11.21], [-0.55, 4.26, 11.57], [-3.83, 3.77, 11.82], [-1.36, 0.0, 12.27], [-3.02, 5.16, 12.5], [-3.63, 2.37, 12.85], [-0.74, 0.49, 13.82], [-4.66, 1.88, 14.17], [-0.74, 3.28, 14.52], [-3.63, 1.4, 15.49], [-3.02, 4.26, 15.84], [-1.36, 3.77, 16.08], [-3.83, 0.0, 16.53], [-0.56, 5.16, 16.77], [-1.17, 2.37, 17.12], [-3.2, 0.49, 18.09], [-2.2, 1.88, 18.44], [-3.2, 3.28, 18.79], [-1.17, 1.4, 19.76], [-0.56, 4.26, 20.11], [-3.83, 3.77, 20.34], [-1.36, 0.0, 20.8], [-3.02, 5.16, 21.03], [-3.63, 2.37, 21.39], [-0.75, 0.51, 22.35], [-4.73, 1.94, 22.68], [-0.86, 3.36, 22.82], [-3.9, 1.55, 24.14], [-3.17, 4.43, 24.17], [-1.54, 3.85, 24.34], [-4.02, 4.79, 25.7], [-0.74, 5.11, 25.23], [-1.56, 2.41, 25.37], [-3.37, 0.47, 26.61], [-3.22, 1.95, 25.71], [-3.94, 3.28, 26.59], [-8.57, 1.76, 6.85], [-7.98, 4.44, 7.25], [-6.49, 4.08, 7.99], [-8.73, 0.38, 7.73], [-5.45, 5.41, 8.1], [-6.06, 2.59, 8.68], [-8.03, 0.46, 9.41], [-7.14, 1.86, 9.9], [-8.13, 3.27, 10.27], [-6.1, 1.38, 11.21], [-5.48, 4.26, 11.57], [-8.76, 3.77, 11.82], [-6.29, 0.0, 12.27], [-7.95, 5.16, 12.5], [-8.56, 2.37, 12.85], [-5.66, 0.49, 13.82], [-9.59, 1.88, 14.17], [-5.66, 3.28, 14.52], [-8.56, 1.4, 15.49], [-7.95, 4.26, 15.84], [-6.29, 3.77, 16.08], [-8.75, 0.0, 16.53], [-5.49, 5.16, 16.77], [-6.1, 2.37, 17.12], [-8.13, 0.49, 18.09], [-7.13, 1.88, 18.44], [-8.13, 3.28, 18.79], [-6.1, 1.4, 19.76], [-5.49, 4.26, 20.11], [-8.75, 3.77, 20.34], [-6.29, 0.0, 20.8], [-7.95, 5.16, 21.03], [-8.56, 2.37, 21.39], [-5.68, 0.52, 22.35], [-9.66, 1.94, 22.68], [-5.77, 3.36, 22.82], [-8.84, 1.56, 24.15], [-8.09, 4.46, 24.16], [-6.46, 3.86, 24.32], [-8.94, 4.82, 25.68], [-5.66, 5.11, 25.24], [-6.5, 2.41, 25.35], [-8.32, 0.5, 26.61], [-8.15, 1.98, 25.71], [-8.85, 3.32, 26.59], [-1.43, 0.98, 50.89], [-9.64, 0.04, 49.35], [-1.43, 0.97, 47.82], [-9.64, 0.04, 44.76], [-1.43, 0.98, 43.22], [-9.64, 0.04, 41.69], [-1.43, 0.98, 38.61], [-9.64, 0.04, 37.08], [-1.43, 0.98, 35.55], [-9.64, 1.91, 32.43], [-1.42, 2.85, 30.9], [-9.64, 1.9, 29.38], [-4.71, 0.98, 50.89], [-3.07, 0.04, 49.35], [-4.71, 0.97, 47.82], [-3.07, 0.04, 44.76], [-4.71, 0.98, 43.22], [-3.07, 0.04, 41.69], [-4.71, 0.98, 38.61], [-3.07, 0.04, 37.08], [-4.71, 0.98, 35.55], [-3.07, 1.91, 32.42], [-4.71, 2.85, 30.89], [-3.06, 1.91, 29.38], [-3.07, 3.8, 50.89], [-1.43, 2.86, 49.35], [-3.07, 3.8, 47.82], [-1.43, 2.87, 44.76], [-3.07, 3.81, 43.22], [-1.43, 2.87, 41.69], [-3.07, 3.81, 38.61], [-1.43, 2.87, 37.08], [-3.07, 3.81, 35.55], [-1.43, 4.73, 32.43], [-3.07, 0.02, 30.89], [-1.42, 4.73, 29.36], [-8.0, 0.98, 50.89], [-6.36, 0.04, 49.35], [-8.0, 0.97, 47.82], [-6.36, 0.04, 44.76], [-8.0, 0.98, 43.22], [-6.36, 0.04, 41.69], [-8.0, 0.98, 38.61], [-6.36, 0.04, 37.08], [-8.0, 0.98, 35.55], [-6.35, 1.91, 32.42], [-8.0, 2.84, 30.9], [-6.36, 1.91, 29.36], [-6.36, 3.8, 50.89], [-4.71, 2.86, 49.35], [-6.36, 3.8, 47.82], [-4.71, 2.87, 44.76], [-6.36, 3.81, 43.22], [-4.71, 2.87, 41.69], [-6.36, 3.81, 38.61], [-4.71, 2.87, 37.08], [-6.36, 3.81, 35.55], [-4.71, 4.73, 32.42], [-6.36, 0.02, 30.9], [-4.72, 4.74, 29.37], [-9.64, 3.8, 50.89], [-8.0, 2.86, 49.35], [-9.64, 3.8, 47.82], [-8.0, 2.87, 44.76], [-9.64, 3.81, 43.22], [-8.0, 2.87, 41.69], [-9.64, 3.81, 38.61], [-8.0, 2.87, 37.08], [-9.64, 3.81, 35.55], [-7.99, 4.73, 32.43], [-9.64, 0.02, 30.9], [-7.99, 4.73, 29.38]], "largest_force_eV_per_A": 0.029}, "notes_on_the_results": {"warnings": ["Alone, the slab of GeO₂ has states deep in its gap, as a face that isn't fully reconstructed does. Its bare levels, the dipole and the work may therefore be far from a real surface's, and so may the line-up where the crystals hardly bond.", "The joined cell has rearranged, moving an atom of Ge in GeO₂ by 1.6 Å and an atom of S in WS₂ by 1.9 Å, and another search could end elsewhere.", "Alone, the slab of GeO₂ has rearranged, moving an atom of Ge by 1.6 Å, much as in the joined cell. Its bare levels are that slab's, and the work is measured against it.", "Alone, the slab of WS₂ has rearranged, moving an atom of S by 1.9 Å, much as in the joined cell. Its bare levels are that slab's, and the work is measured against it.", "The comparison with measurements ranked the pairs of endings by their works of separation less the learned potential's costs of cutting their faces, and wasn't repeated with this ranking."], "why_null": "Values of other_endings that aren't known to be sound are left out."}, "run_times": ["structure search with the learned potential PET-MAD and D3 (162 atoms): 668 s on 16 vCPUs (AMD EPYC).", "r²SCAN+rVV10 potentials and edges of a bulk crystal in our DFT code, 2 runs (6 to 9 atoms): 4 to 7 s each on 16 vCPUs (AMD EPYC).", "HSE06 band edges of a bulk crystal in our DFT code, 2 runs (6 to 9 atoms): 9 to 10 s each on 16 vCPUs (AMD EPYC).", "r²SCAN+rVV10 relaxation of a slab in our DFT code, 5 runs (72 to 162 atoms): 51 to 542 s each on 16 vCPUs (AMD EPYC).", "r²SCAN+rVV10 single point of a slab in our DFT code, 5 runs (72 to 162 atoms): 26 to 188 s each on 16 vCPUs (AMD EPYC).", "r²SCAN+rVV10 single points of two or three slabs that differ in their far faces, for the ranking, in our DFT code (45 to 54 atoms): 182 s on 16 vCPUs (Intel Xeon).", "HSE06 band edges of GeO₂, at listed points and over the zone, in our DFT code (9 atoms): 12 s on 16 vCPUs (Intel Xeon).", "HSE06 band edges of WS₂, at listed points and over the zone, in our DFT code (6 atoms): 9 s on 16 vCPUs (AMD EPYC)."]}